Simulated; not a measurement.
{"series": "Pairs of Pt on a site of Si with a defect on a site of Si in silicon, at the charge 0", "what_changes": "the partner", "about": "These values are gathered from the members' own records, and the series may have further members that aren't given here. A pair of members is compared in the methods that have both. The methods disagree on it if two put it in opposite orders, each by more than any stated margin, and it's otherwise too close to tell if one is within that margin. Signs are counted likewise. A percentage is null where the mean size is within the margin. Agreement between methods doesn't show that they're right.", "quantities": [{"quantity": "the relaxation volume, in Å³", "methods_and_checks": ["Plane-wave PAW DFT, from supercells' stresses, with each method on its own lattice. Against measurements, and as a share of their mean size, HSE06 missed the volumes of 12 dopants in Si, Ge, GaAs and diamond by 20% on average, the pressure shifts of 16 levels in Si, Ge, GaAs and InP by 19%, and the traceless dipoles of 6 defects in Si and diamond by 26%, with every clear sign right. Most of those levels' shifts are largely the band's own. No other host was checked, and so no oxide or nitride."], "members": [{"member": "Al on a site of Si", "HSE06": 3.3, "DD-r²SCAN": 3.2, "r²SCAN": 3.3}, {"member": "As on a site of Si", "HSE06": 0.4, "DD-r²SCAN": 0.4, "r²SCAN": 0.6}, {"member": "B on a site of Si", "HSE06": -20.6, "DD-r²SCAN": -20.2, "r²SCAN": -20.2}, {"member": "Bi on a site of Si", "HSE06": 13.8, "DD-r²SCAN": 14.2, "r²SCAN": 14.5}, {"member": "C on a site of Si", "HSE06": -28.3, "DD-r²SCAN": -27.7, "r²SCAN": -27.6}, {"member": "Ga on a site of Si", "HSE06": 2.4, "DD-r²SCAN": 1.9, "r²SCAN": 1.8}, {"member": "In on a site of Si", "HSE06": 10.3, "DD-r²SCAN": 10.1, "r²SCAN": 10.3}, {"member": "S on a site of Si", "HSE06": -4.7, "DD-r²SCAN": -4.5, "r²SCAN": -4.4}, {"member": "Sb on a site of Si", "HSE06": 10.3, "DD-r²SCAN": 10.5, "r²SCAN": 10.8}, {"member": "Se on a site of Si", "HSE06": 1.8, "DD-r²SCAN": 2.1, "r²SCAN": 2.4}, {"member": "Sn on a site of Si", "HSE06": 9.0, "DD-r²SCAN": 9.2, "r²SCAN": 9.5}, {"member": "Te on a site of Si", "HSE06": 10.8, "DD-r²SCAN": 11.1, "r²SCAN": 11.5}, {"member": "Zn on a site of Si", "HSE06": -1.9, "DD-r²SCAN": -2.0, "r²SCAN": -1.7}], "agreement": {"margin": 0.7, "all methods": {"on_each_member's_sign": {"agree": 12, "disagree": 0, "too_close_to_tell": 1}, "on_each_pair's_order": {"agree": 74, "disagree": 0, "too_close_to_tell": 4}}, "DD-r²SCAN against HSE06": {"on_each_member's_sign": {"agree": 12, "disagree": 0, "too_close_to_tell": 1}, "on_each_pair's_order": {"agree": 74, "disagree": 0, "too_close_to_tell": 4}, "mean_difference": 0.131, "mean_absolute_difference_as_percent_of_the_mean_size": 3.0, "mean_absolute_difference_in_changes_between_members_as_percent_of_their_mean_size": 2.6}, "r²SCAN against HSE06": {"on_each_member's_sign": {"agree": 12, "disagree": 0, "too_close_to_tell": 1}, "on_each_pair's_order": {"agree": 74, "disagree": 0, "too_close_to_tell": 4}, "mean_difference": 0.323, "mean_absolute_difference_as_percent_of_the_mean_size": 4.6, "mean_absolute_difference_in_changes_between_members_as_percent_of_their_mean_size": 3.1}}}]}